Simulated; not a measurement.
{"material": "Im-3m Li(100) on P-3m1 Ge₂As₂Te₅(0001)", "family": "metals on semiconductors and insulators", "design": {"substrate": "Ge2As2Te5", "film": "Li", "fit": 1}, "method": "One abrupt interface between two stoichiometric slabs in vacuum, at 0 K, with the film strained to the substrate. Each crystal was relaxed beforehand in r²SCAN+rVV10 in VASP. The learned potential PET-MAD ranked its faces and endings, and with D3 chose the arrangement, and but for a ferromagnet set the film's thinning and inner displacements and each slab's far face, which DFT holds as they are. r²SCAN+rVV10 in our DFT code (PAW, 480 eV, dipole correction) relaxed up to 6 Å on each side of the interface, and the same atoms of each slab alone, for up to three pairs of endings. The values are those of the pair with the highest work of separation less what its two cuts cost in the potential. Band edges are those of the unstrained bulk crystals in HSE06, plus any spin–orbit shift from r²SCAN in VASP, lined up by the atoms' potentials in each slab's middle, and followed to the interface along any field there.", "check_against_measurements": {"summary": "The barriers were compared with published measurements on 249 pairs, whatever face was measured and with a pair's two barriers related by its measured gap, and were 0.45 eV off for electrons and 0.53 for holes (root mean square), with the largest misses on wide gaps. Their differences between two substrates under one metal beat predicting none, though for electrons only narrowly without the gaps of over 5 eV, but those between two metals on one substrate didn't: they were 0.44 eV off against 0.38, though 70% of those measured at 0.2 eV or more had the right sign. The works were compared with those of 62 pairs, mostly from liquid drops on ceramics or glass and then raised by 28% (the median by which the solid metals' calculated surface energies exceed their liquids' measured surface tensions), and were 0.76 J/m² too high on average, most of all on nitrides, SiC and diamond, and their differences were worse than predicting none (1.04 against 0.54 J/m²). The dipole is unchecked. Where two metals' barriers were calculated to differ by 0.65 eV or more, the measured difference was typically a third of that, so a ranking of metals is the calculation's, and may not hold in real contacts. The 25 electron barriers that were calculated at 0.6 eV or less, with 1.5 eV or more for holes, were 0.5 eV too low on average. About a fifth of the library was added after this comparison: most of its magnets, ordered alloys and semimetals, every crystal of over 24 atoms, and those with Pr, Nd or a noble gas. Eleven electron barriers with those metals, seven of them Cr's, were then 0.77 eV off, or 0.43 without Cr on BN, which was 2.2 eV too low. Three more were stopped unfinished.", "properties": {"electron barrier": {"bar": "missed, with an error in a change of substrate of 0.63 eV, against a bar of 0.40 and 1.31 for predicting no change", "least_change_taken_as_resolved": "0.65 eV"}, "hole barrier": {"bar": "missed, with an error in a change of substrate of 0.80 eV, against a bar of 0.40 and 1.71 for predicting no change", "least_change_taken_as_resolved": "0.8 eV"}}, "failed": {"a barrier's change between two metals on one substrate": "an error of 0.44 eV, against a bar of 0.40 and 0.38 for predicting no change", "work of separation": "an error in a change of 1.04 J/m², against a bar of 0.45 and 0.54 for predicting no change"}}, "warnings": ["Spin–orbit coupling may close or invert Ge₂As₂Te₅'s gap, which these edges don't allow for, so they may be out by a few tenths of an eV.", "Nothing tests whether the two crystals would react, or whether this interface could be grown. Other faces, endings or oxygen contents can give very different values."], "caution": "Some of these results are doubtful; see the notes after them.", "substrate": {"formula": "Ge2As2Te5", "space_group": "P-3m1", "lattice_lengths_A": [4.111, 4.111, 16.885], "face": "(0001)", "cells_in_the_ending": 1, "outer_planes_before_relaxing": "Te, As at 1.5 Å", "hse06_gap_eV": 0.45, "spin_orbit_coupling_included": true, "bare_ionisation_energy_eV": 4.73, "bare_electron_affinity_eV": 4.28}, "film": {"formula": "Li", "space_group": "Im-3m", "lattice_lengths_A": [3.474, 3.474, 3.474], "face": "(100)", "cells_in_the_ending": 1, "outer_planes_before_relaxing": "Li, Li at 1.7 Å", "bare_work_function_eV": 3.05}, "fit": "6 cells of Li(100) on 5 of Ge₂As₂Te₅(0001), with [010] along [1-100], in 73.2 Å² and 132 atoms; the film is strained by +2.5% and −1.4% in the plane and −0.9% along its normal", "values": {"electron_barrier_eV": 0.1, "hole_barrier_eV": 0.35, "work_of_separation_J_per_m2": 3.67, "shortest_distance_across_A": 2.55, "interface_dipole_eV": -1.34}, "standard_errors": {"electron_barrier_eV": 0.2, "hole_barrier_eV": 0.2}, "definitions": {"electron_barrier_eV": "The substrate's conduction edge less the Fermi level.", "hole_barrier_eV": "The Fermi level less the substrate's valence edge.", "work_of_separation_J_per_m2": "The energy to part the interface into two relaxed slabs, with the film still strained.", "shortest_distance_across_A": "The shortest distance between an atom of the substrate and one of the film.", "interface_dipole_eV": "How far joining raises the film's levels against the substrate's, from where a common vacuum level puts them.", "standard_errors": "Rough allowances for tied endings, a field in a slab or charge in r²SCAN's bands. They aren't statistical, and leave out the method's own error."}, "search": ["the learned potential PET-MAD, with D3's dispersion, relaxed 32 placings, and has a work of separation of 1.71 J/m² for this one", "Ge₂As₂Te₅ ends, before relaxing and in one cell of its face, in Te, As at 1.5 Å"], "other_endings": [], "bonding": "shortest distance across 2.55 Å (Li–As, the film's atom first); contacts within 1.17 times their covalent radii and 0.7 Å of both atoms' shortest: Li–As 12.3 per nm² at 2.55–2.84 Å, Li–Te 53.3 per nm² at 2.57–3.10 Å", "structure": {"cell_A": [[0.0, 7.12, 0.0], [-10.278, -3.56, 0.0], [0.0, 0.0, 56.0]], "symbols": "Te As Te Ge Te Ge Te As Te Te As Te Ge Te Ge Te As Te Te As Te Ge Te Ge Te As Te Te As Te Ge Te Ge Te As Te Te As Te Ge Te Ge Te As Te Te As Te Ge Te Ge Te As Te Te As Te Ge Te Ge Te As Te Te As Te Ge Te Ge Te As Te Te As Te Ge Te Ge Te As Te Te As Te Ge Te Ge Te As Te Li Li Li Li Li Li Li Li Li Li Li Li Li Li Li Li Li Li Li Li Li Li Li Li Li Li Li Li Li Li Li Li Li Li Li Li Li Li Li Li Li Li", "substrate_atoms": 90, "positions_from_the_learned_potential_A": [[-6.17, 1.19, 6.94], [-8.22, 0.0, 8.5], [-8.22, 2.37, 10.33], [-6.17, 1.19, 12.03], [-8.22, 0.0, 13.8], [-8.22, 2.37, 15.57], [-6.17, 1.19, 17.27], [-8.22, 0.0, 19.14], [-8.22, 2.37, 20.67], [-6.17, 1.19, 23.81], [-8.22, 0.0, 25.34], [-8.22, 2.37, 27.21], [-6.17, 1.19, 28.91], [-8.22, 0.0, 30.68], [-8.22, 2.37, 32.46], [-6.18, 1.16, 34.33], [-8.22, -0.01, 35.95], [-8.12, 2.35, 37.78], [-2.05, 1.19, 6.94], [-4.11, 0.0, 8.5], [-4.11, 2.37, 10.33], [-2.06, 1.19, 12.03], [-4.11, 0.0, 13.8], [-4.11, 2.37, 15.57], [-2.06, 1.19, 17.27], [-4.11, 0.0, 19.14], [-4.11, 2.37, 20.67], [-2.06, 1.19, 23.81], [-4.11, 0.0, 25.34], [-4.11, 2.37, 27.21], [-2.06, 1.19, 28.91], [-4.11, 0.0, 30.68], [-4.11, 2.37, 32.46], [-2.05, 1.19, 34.32], [-4.14, -0.02, 35.95], [-4.2, 2.34, 37.78], [-4.11, 4.75, 6.94], [-6.17, 3.56, 8.5], [-6.16, -1.19, 10.33], [-4.11, 4.75, 12.03], [-6.17, 3.56, 13.8], [-6.17, -1.19, 15.57], [-4.11, 4.75, 17.27], [-6.17, 3.56, 19.14], [-6.17, -1.19, 20.67], [-4.11, 4.75, 23.81], [-6.17, 3.56, 25.34], [-6.17, -1.19, 27.21], [-4.11, 4.75, 28.91], [-6.17, 3.56, 30.68], [-6.17, -1.19, 32.46], [-4.1, 4.75, 34.3], [-6.18, 3.56, 35.8], [-6.17, -1.18, 37.65], [-8.22, -2.37, 6.94], [-10.28, -3.56, 8.5], [-10.27, -1.19, 10.33], [-8.22, -2.37, 12.03], [0.0, 0.0, 13.8], [-0.0, 2.37, 15.57], [-8.22, -2.37, 17.27], [0.0, 0.0, 19.14], [-0.0, 2.37, 20.67], [-8.22, -2.37, 23.81], [0.0, 0.0, 25.34], [-0.0, 2.37, 27.21], [-8.22, -2.37, 28.91], [0.0, 0.0, 30.68], [-0.0, 2.37, 32.46], [-8.25, -2.37, 34.3], [-0.01, 7.11, 35.84], [-0.03, 2.4, 38.0], [-10.28, 1.19, 6.94], [-2.05, 3.56, 8.5], [-2.05, 5.94, 10.33], [-10.28, 1.19, 12.03], [-2.06, 3.56, 13.8], [-2.06, 5.93, 15.57], [-10.28, 1.19, 17.27], [-2.06, 3.56, 19.14], [-2.06, 5.93, 20.67], [-10.28, 1.19, 23.81], [-2.06, 3.56, 25.34], [-2.06, 5.93, 27.21], [-10.28, 1.19, 28.91], [-2.06, 3.56, 30.68], [-2.06, 5.93, 32.46], [-0.02, 4.75, 34.33], [-2.06, 3.54, 35.85], [-2.01, 5.96, 37.99], [-9.59, 0.59, 49.06], [-1.02, 5.93, 47.23], [-9.59, 0.58, 45.58], [-1.02, 5.92, 43.91], [-9.51, 0.66, 42.33], [-1.37, 5.94, 40.85], [-10.02, 1.1, 39.08], [-9.59, -2.97, 49.06], [-1.02, 2.37, 47.23], [-9.59, -2.98, 45.58], [-1.02, 2.36, 43.91], [-9.56, -3.05, 42.32], [-0.67, 2.38, 40.85], [-10.04, -3.47, 38.97], [-2.74, 4.15, 49.06], [-4.45, -1.19, 47.23], [-2.74, 4.14, 45.58], [-4.45, -1.2, 43.91], [-2.77, 4.07, 42.32], [-4.25, -1.24, 39.81], [-2.28, 3.65, 38.98], [-2.74, 0.59, 49.06], [-4.45, 2.37, 47.23], [-2.74, 0.58, 45.58], [-4.45, 2.36, 43.91], [-2.81, 0.65, 42.33], [-4.32, 2.41, 40.66], [-2.29, 1.09, 39.09], [-6.16, 4.15, 49.06], [-7.87, -1.19, 47.23], [-6.16, 4.14, 45.58], [-7.88, -1.2, 43.91], [-6.16, 4.23, 42.12], [-8.06, -1.25, 39.81], [-6.15, 3.72, 38.95], [-6.16, 0.59, 49.06], [-7.87, 2.37, 47.23], [-6.16, 0.58, 45.58], [-7.88, 2.36, 43.91], [-6.16, 0.5, 42.13], [-8.0, 2.41, 40.66], [-6.16, 1.0, 39.04]], "relaxed_positions_A": [[-6.17, 1.19, 6.94], [-8.22, 0.0, 8.5], [-8.22, 2.37, 10.33], [-6.17, 1.19, 12.03], [-8.22, 0.0, 13.8], [-8.22, 2.37, 15.57], [-6.17, 1.19, 17.27], [-8.22, 0.0, 19.14], [-8.22, 2.37, 20.67], [-6.17, 1.19, 23.81], [-8.22, 0.0, 25.34], [-8.22, 2.37, 27.21], [-6.17, 1.19, 28.91], [-8.22, 0.0, 30.68], [-8.22, 2.37, 32.46], [-6.17, 1.18, 34.21], [-8.43, -0.85, 36.46], [-8.7, 1.67, 39.17], [-2.05, 1.19, 6.94], [-4.11, 0.0, 8.5], [-4.11, 2.37, 10.33], [-2.06, 1.19, 12.03], [-4.11, 0.0, 13.8], [-4.11, 2.37, 15.57], [-2.06, 1.19, 17.27], [-4.11, 0.0, 19.14], [-4.11, 2.37, 20.67], [-2.06, 1.19, 23.81], [-4.11, 0.0, 25.34], [-4.11, 2.37, 27.21], [-2.06, 1.19, 28.91], [-4.11, 0.0, 30.68], [-4.11, 2.37, 32.46], [-2.07, 1.18, 34.03], [-3.0, -0.46, 37.45], [-4.06, 1.78, 38.4], [-4.11, 4.75, 6.94], [-6.17, 3.56, 8.5], [-6.16, -1.19, 10.33], [-4.11, 4.75, 12.03], [-6.17, 3.56, 13.8], [-6.17, -1.19, 15.57], [-4.11, 4.75, 17.27], [-6.17, 3.56, 19.14], [-6.17, -1.19, 20.67], [-4.11, 4.75, 23.81], [-6.17, 3.56, 25.34], [-6.17, -1.19, 27.21], [-4.11, 4.75, 28.91], [-6.17, 3.56, 30.68], [-6.17, -1.19, 32.46], [-4.12, 4.73, 34.28], [-6.19, 3.52, 35.44], [-6.16, -2.03, 40.16], [-8.22, -2.37, 6.94], [-10.28, -3.56, 8.5], [-10.27, -1.19, 10.33], [-8.22, -2.37, 12.03], [0.0, 0.0, 13.8], [0.0, 2.37, 15.57], [-8.22, -2.37, 17.27], [0.0, 0.0, 19.14], [0.0, 2.37, 20.67], [-8.22, -2.37, 23.81], [0.0, 0.0, 25.34], [0.0, 2.37, 27.21], [-8.22, -2.37, 28.91], [0.0, 0.0, 30.68], [0.0, 2.37, 32.46], [-8.27, -2.38, 34.33], [-0.94, 7.23, 36.37], [0.09, 1.35, 41.3], [-10.28, 1.19, 6.94], [-2.05, 3.56, 8.5], [-2.05, 5.94, 10.33], [-10.28, 1.19, 12.03], [-2.06, 3.56, 13.8], [-2.06, 5.93, 15.57], [-10.28, 1.19, 17.27], [-2.06, 3.56, 19.14], [-2.06, 5.93, 20.67], [-10.28, 1.19, 23.81], [-2.06, 3.56, 25.34], [-2.06, 5.93, 27.21], [-10.28, 1.19, 28.91], [-2.06, 3.56, 30.68], [-2.06, 5.93, 32.46], [-0.04, 4.73, 34.0], [-0.36, 2.21, 37.37], [-2.26, 5.07, 41.4], [-9.08, 1.17, 50.77], [-0.52, 6.51, 48.94], [-9.08, 1.16, 47.29], [-0.52, 6.49, 45.62], [-8.86, 1.16, 44.11], [0.27, 5.8, 41.62], [-11.01, -0.09, 39.56], [-9.08, -2.39, 50.77], [-0.52, 2.94, 48.94], [-9.08, -2.4, 47.29], [-0.52, 2.93, 45.62], [-9.06, -2.44, 43.75], [-0.86, 3.23, 42.77], [-8.69, -2.4, 38.76], [-2.23, 4.73, 50.77], [-3.94, -0.62, 48.94], [-2.23, 4.72, 47.29], [-3.95, -0.63, 45.62], [-2.53, 4.81, 44.03], [-3.93, -0.56, 39.9], [-1.97, 3.48, 35.71], [-2.23, 1.17, 50.77], [-3.94, 2.94, 48.94], [-2.23, 1.16, 47.29], [-3.95, 2.93, 45.62], [-2.09, 0.44, 42.93], [-4.14, 3.24, 40.71], [-0.94, -0.33, 39.18], [-5.66, 4.73, 50.77], [-7.37, -0.62, 48.94], [-5.66, 4.72, 47.29], [-7.37, -0.63, 45.62], [-5.73, 4.94, 43.1], [-8.04, -0.27, 41.17], [-6.45, 3.14, 38.08], [-5.66, 1.17, 50.77], [-7.37, 2.94, 48.94], [-5.66, 1.16, 47.29], [-7.37, 2.93, 45.62], [-5.76, 1.24, 43.66], [-7.56, 3.11, 41.26], [-6.43, -0.02, 38.01]], "largest_force_eV_per_A": 0.029}, "notes_on_the_results": {"known_limit": "The crystals have begun to react or mix, which the values include, where atoms have lost at least half of their shortest bonds to their own crystal and are bonded to the other: 5 As of Ge₂As₂Te₅ (from Te to Li), 5 Te of Ge₂As₂Te₅ (from As to Li) and 2 Li of Li (from Li to As). Against measurements of liquid metals on crystals with a gap, this method's works of separation did worse than predicting no change. They are those of ideal, clean faces, and can be many times the measured ones, above all on diamond, SiC and nitrides.", "warnings": ["The Fermi level has reached r²SCAN's own conduction band, whose carriers hold it back, so the barriers are less sure. The edges are read just behind the relaxed atoms.", "The interface has rearranged, moving an atom of Te in Ge₂As₂Te₅ by 3.9 Å and an atom of Li in Li by 4.9 Å. The work includes that, and another search could end elsewhere."]}, "run_times": ["structure search with the learned potential PET-MAD and D3 (132 atoms): 199 s on 16 vCPUs (AMD EPYC).", "r²SCAN+rVV10 potentials and edges of a bulk crystal in our DFT code (9 atoms): 10 s on 16 vCPUs (Intel Xeon).", "HSE06 band edges of a bulk crystal in our DFT code (9 atoms): 16 s on 16 vCPUs (Intel Xeon).", "r²SCAN+rVV10 relaxation of a slab in our DFT code, 3 runs (42 to 132 atoms): 23 to 2,055 s each on 16 vCPUs (AMD EPYC, Intel Xeon).", "r²SCAN+rVV10 relaxation of a slab in our DFT code (132 atoms): 3,768 s on 16 vCPUs (AMD EPYC).", "r²SCAN+rVV10 single point of a slab in our DFT code (132 atoms): 1,251 s on 60 vCPUs (Intel Xeon).", "r²SCAN+rVV10 single point of a slab in our DFT code, 2 runs (42 to 90 atoms): 27 to 513 s each on 16 vCPUs (Intel Xeon).", "r²SCAN+rVV10 single point of a slab in our DFT code, with no result as it stopped with an error, 2 runs: 334 to 353 s each on 16 vCPUs (AMD EPYC)."]}